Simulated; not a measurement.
{"formula": "Ba3CaIrO6", "space_group": "R-3c", "property": "magnetic ordering temperature, exchange couplings and magnons", "method": {"name": "r²SCAN fit to collinear orders' energies, with a classical Monte Carlo", "program": "The DFT code and UppASD 6.0.2", "known_error": "On insulators in our tests, it came within a quarter of the measured ordering temperature for 8 of 17, and was mostly too high."}, "notes": ["Those differ slightly, which adds to the error of any difference between the runs, and can by itself fail a check.", "These values belong to the calculated collinear order, which may well not be the real one, and another order would have others.", "The couplings are from the energies of collinear orders, with the relaxed crystal held. 10 runs were made, in cells of up to 44 atoms. The k-meshes have 24 to 54 points. The order's distortion, which is averaged out of the structure, is left out of these runs too. It lowers the calculated order, so the model can understate that order's stability and its ordering temperature.", "The Curie–Weiss temperature is much rougher than an ordering temperature, and can have the wrong sign where couplings compete.", "With the same couplings, quantum spins S would have mean-field and Curie–Weiss temperatures (S + 1)/S times as large as these classical ones.", "The values leave out spin–orbit coupling.", "The remaining notes are on the crystal's structure and ground state.", "The magnetic orders were compared without spin–orbit coupling, which is strong on Ir, and can change which is lowest.", "r²SCAN can choose the wrong magnetic order, or give one to a crystal that really has none."], "caution": "Some of these results are doubtful; see the notes after them.", "structure": {"cell": {"a": 10.253, "c": 11.741}, "sites": [["Ba", "18e", 0.3623, 0, 0.25], ["Ca", "6a", 0, 0, 0.25], ["Ir", "6b", 0, 0, 0], ["O", "36f", 0.0183, 0.168, 0.3939]], "relaxed_in": "r²SCAN", "starting_structure": "a guess, made by putting other elements into another crystal's structure, and relaxing or resizing it with learned potentials"}, "values": {"curie_temperature_K": null}, "ground_state": {"method": "r²SCAN", "program": "dft", "energy_above_hull_meV_per_atom": 0, "magnetic_order": "ferromagnetic", "kind_of_order_is_decided_in_this_method": false}, "notes_on_the_results": {"notes": ["The fit is too poor for any of the figures below to be given as a value. Such a misfit comes from couplings of more than two spins, from orbitals that are filled differently in different orders, or from longer couplings than could be fitted.", "They are fitted to E = −Σ J e·e over pairs of unit vectors, so a positive J favours parallel spins. There are 3 couplings, out to 7.1 Å, which take in those of longer bonds. Of the couplings, 2 are too small to tell from none, and taken as none. The fit misses the energies by 7.8 meV per spin, where those energies span 41 meV per spin. The spins are Ir 1.0 μB, by the orders' net moments.", "The chief couplings in meV, each with the first atom's number of such neighbours: Ir–Ir +4.89 (6 at 6.23 Å).", "All of one atom's couplings add up to: Ir +29.3 meV.", "In the model this order is stable against every small turn, so no spiral, canting or other order lies lower.", "In a classical Monte Carlo (UppASD) it orders at 82 K, against 113 K in mean field. The Curie–Weiss temperature is +113 K.", "Magnons, by UppASD's linear spin-wave theory without anisotropy: their band is 117 meV wide, and the stiffness D of ħω = Dq² is 309 meV Å², the geometric mean of three principal values that run from 110 to 510. That is an exchange stiffness A of 0.70 pJ/m.", "The remaining notes are on the crystal's structure and ground state.", "The magnetic order is undecided, since the lowest states are too close to rank with confidence.", "A distortion to a lower symmetry strains the crystal by up to 0.7% and shifts atoms by up to 0.04 Å, which is averaged out in the structure that is given.", "Without a U, the gap in r²SCAN of a compound with moments on an open d shell can be several times too narrow."]}, "run_times": {"this_property": ["r²SCAN single point, 2 runs (spin-polarised): 29 s (22 atoms, 54 k-points) and 53 s (44 atoms, 3×3×3 k-mesh) on 16 vCPUs.", "r²SCAN single point, 7 runs (44 atoms, spin-polarised): from 16 s (3×3×3 k-mesh) to 44 s (30 k-points) on 16 vCPUs (AMD EPYC), summing to 3.2 min.", "r²SCAN single point (22 atoms, 54 k-points, spin-polarised): 22 s on 4 vCPUs (AMD EPYC).", "UppASD, classical Heisenberg Monte Carlo temperature scan with the model's ground state and spin waves (2 spins and 6 couplings per cell, supercells of some thousands of spins): 19 s on 16 vCPUs (AMD EPYC).", "Together these used 80 vCPU-minutes."]}}